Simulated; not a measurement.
{"film": "amorphous Ga₂O₃", "defect": "a doubly ionised oxygen vacancy", "series": "Oxygen vacancies in whole cells of amorphous In–Ga–Zn oxides, from film to film", "method": "Plane-wave PAW DFT in our DFT code, at the one k-point (¼, ¼, ¼) and at the film's own fixed lattice. r²SCAN found the structures, with the middle of a smooth cutoff at 330 eV in the searches and then at 540 eV. HSE06, DD-PBE0 and HISS are single points at those structures, at 510 eV. DD-PBE0 has 1/ε∞ = 0.307 of exact exchange, by the film's calculated ε∞, and HISS is a double range-separated hybrid. An even number of electrons was relaxed without spin, and then tested for a lower magnetic state in r²SCAN, but not in the hybrids. \"HSE06, relaxed\" has each structure converged again in HSE06. The search alone was at the k-point (½, ½, ½). A site is named by the metals about its O in the perfect film. A vacancy's site is the O's place that is left over when all O are matched to those by the least movement. The vacancy was relaxed at every O, and again with each near O halfway into it. Further starts came from a learned potential, which relaxed nine hard shakes at every O, and annealed the 16 lowest sites for 16 ps at up to 900 K. The neutral vacancy was relaxed at every O and about the lowest ionised forms, with metals drawn together, but had no anneal of its own, which may raise the level. A neutral form counts only if it keeps its electrons, though one that gives them to the conduction band may lie lower. A minimum or a hop wasn't kept if its atoms that move over 0.5 Å (16 or more, for a neutral form) form a chain across the cell, and so join their own images. A glass can relax for good when it's disturbed. So at low or limiting minima the defect was undone and the film relaxed, and any gain of over 0.05 eV was added back there, and at each minimum that is nearer to that film than to the first. That test can miss a gain, so a low site may still owe some of its depth to one. It can also find a gain that a form hadn't taken, which puts that form too high. A vacancy's O was put back in its own place and in other holes, 24 of them for the lowest sites. Hops between those minima were then tried in rounds, the likeliest to carry the flow first, by nudged elastic bands, and each saddle was converged and relaxed down both sides. It gets the lesser of their gains, and lies no lower than either. A converged elastic band also joins its own ends, at its top, and a low one that failed to was run longer, with twice the images. A band can step over a narrow saddle or a gain, or pass through a minimum or a hop that spans the cell, and so may join its ends too low. A minimum's chain across the cell was counted from the first film. But once the search had ended, up to two refused minima of charge +2 were tested further, if they lay over 0.05 eV under the lowest and had no chain as counted from a film that had relaxed for good. Each was kept if it stayed that low after more tests for a gain, and also after allowing for its change against plain vacancies in a cell four times as large. A gain that those tests found was also added back at any kept minimum that is nearer to its film than to every earlier one. The long-range barrier is the top of the lowest way that was found from a site to its own periodic image, over the cell's lowest site, without the zero-point energy. The diffusivity D is that of one defect in equilibrium on the whole periodic network, as the mean of three axes. The search aims at the lowest way in any direction, so D is often that of one channel, which repeats from cell to cell. Rates are from harmonic transition-state theory with quantum modes and no thermal expansion, times Skodje and Truhlar's tunnelling factor for a parabolic barrier. A prefactor is one saddle's rate divided by exp(−barrier/kT), so it includes the zero-point energy, which the barrier leaves out. Every method's rate has r²SCAN's prefactor, in which any other mode within 15 cm⁻¹ of zero counts as 15. The modes are the whole cell's, at the search's settings. A site's share of the time includes its vibrations' free energy, and a rate from the lowest site counts only for that site's share. Only the sites and saddles that matter most were converged at 540 eV, and have their own hybrids and modes. The rest keep the search's energies, moved as those moved on average, though a hybrid can reorder them by a few tenths of an eV. A linear fit of ours, of the hybrids' energies to interatomic distances, then picked any further minima of charge +2 that a hybrid might put under the lowest, and up to three of those were converged too. One was passed over if it lay in another relaxed film, or if its own or a neighbour's undoing showed a gain in r²SCAN, or by that fit one of over half its depth in a hybrid. No value is the fit's. It also picked saddles to converge, where their assumed heights made a hybrid's way across seem too low or too high. A step's free energy is never taken as lower than that of either end. Where unconverged minima more than halved D in that way, the weightiest were converged too. A missed hop would make D too low, and a missed deeper site too high. A real film also has rarer and deeper sites than one cell, and other defects that trap, so fewer defects should move more slowly there. A formation energy has the Fermi level at the same method's conduction edge, with the atoms at rest, counts O from ½O₂ and H from ½H₂, and has Kumagai and Oba's correction for a charge's images, as the mean over the cell's converged structures at that charge. The level is the Fermi level at which the lowest forms that were found at the two charges tie, wherever they lie in the cell. It's counted from that edge, so one in the gap is negative. D is the vacancy's, as the net flow of O that it carries, and not a tracer's. D at the edge is for the Fermi level at the conduction edge, if the ionised vacancy freely becomes the cell's lowest neutral one, which is assumed not to move. That one's hops would raise it, and a lower neutral form would lower it. It leaves out the charge +1, and the change in vibrations between those two. In, Ga and Zn count as bonded to O within 2.65, 2.35 and 2.5 Å, and to H within 2.45, 2.2 and 2.25. A bond to O is broken or made if it passes that by 0.15 Å on both sides.", "film's_making": "The film is modelled by 8 cubic, periodic and stoichiometric cells of 180 atoms, with no surface and no hydrogen of their own. A learned potential cooled each from a melt, at 10 K/ps from 1,900 to 700 K, at no pressure. r²SCAN relaxed the cells to zero pressure, though a cube keeps a shear stress of about 1 GPa, and aged them: it put a vacancy (neutral, and +2) or a proton at each O, or a hydride beside each metal atom, relaxed, undid that and relaxed again, and kept any form that was over 0.04 eV lower with no O–O or metal–metal bond. A wider search can still find lower ones. A sputtered or ALD film isn't made so, and its structure may differ.", "known_errors": "An ionised vacancy's change fills much of so small a cell, so one cell's figures are rough. In six cells of different compositions, r²SCAN's search went on with more starts at every O, about 65% more hops and a longer anneal at 1,000 K. That found a lower way across in three, by 0.10 to 0.32 eV, and moved the barrier by 0.13 eV (root mean square; 9%) and D at 300 °C by 0.9 of a decade. In 12 cells the lowest site and the two weightiest saddles were converged again in a cell eight times as large, in r²SCAN at the lower cutoff and with no new search. The heights of 19 saddles moved by 0.27 eV (root mean square; 19% of the mean barrier), and by up to 0.8, while 5 didn't converge. None of those cells was of lowered density. A minimum that is nearer to several relaxed films than to the first takes the greatest of their gains, which may be too much. At the search's own sites every method takes r²SCAN's gain, which the lowest has in about a third of the cells. Some of a site's depth in a hybrid may be a gain of the film's that r²SCAN lacks. The remaining tests were of single hops in such films. At the full cutoff and with opposite finite differences, 12 hops' r²SCAN prefactors moved by 0.08 of a decade (root mean square; 20%), but the harmonic approximation itself wasn't tested. At the same structures, 31 r²SCAN barriers differed in VASP by 0.05 eV (root mean square; 6%). Against the RPA at the same structures, 36 barriers of defects with H were on average 12% lower in r²SCAN, and 7 to 8% in HSE06 and DD-PBE0, while HISS's scattered by 12%. For 24 of bare vacancies, the root mean square difference was 5% in HSE06 and DD-PBE0, 10% in r²SCAN and 14% in HISS.", "lab_check": "We found no measured barrier or rate that is known to be this defect's, so these values are unchecked. Models of films' anneals and transistors' drift that were built on like calculations have missed their tests against measurements.", "cell": {"name": "cell 3", "atoms": "Ga72 O108", "side_Å": 12.74, "film's_density_g/cm³": 5.26, "defects_per_cm³": "5e+20"}, "search": "872 relaxations and 720 tried hops gave 579 minima and 368 saddles that were kept. Of those, 7 sites and 11 tops were converged at 540 eV and kept, which in r²SCAN at 300 °C have 97% of the defect's time and 80% of the resistance. The main ones are given.", "lowest_sites": [{"site": "O 168 (Ga3)", "film's_change": {"furthest_move": "O by 1.70 Å", "move_over_0.5_Å": "6 O and 2 Ga", "bonds_broken": "2 Ga–O", "bonds_made": "4 Ga–O"}, "over_the_lowest_eV": {"r²SCAN": 0.0, "HSE06": 0.0, "DD-PBE0": 0.0, "HISS": 0.0, "HSE06, relaxed": 0.0}, "share_of_the_defect's_time_in_r²SCAN": {"100 °C": "55%", "400 °C": "26%"}}, {"site": "O 168 (Ga3)", "film's_change": {"furthest_move": "O by 1.65 Å", "move_over_0.5_Å": "6 O", "bonds_broken": "2 Ga–O", "bonds_made": "4 Ga–O"}, "over_the_lowest_eV": {"r²SCAN": 0.08, "HSE06": 0.13, "DD-PBE0": 0.18, "HISS": 0.25, "HSE06, relaxed": 0.0}, "share_of_the_defect's_time_in_r²SCAN": {"100 °C": "28%", "400 °C": "25%"}, "notes": ["Converging it again in HSE06 moved an atom by 0.6 Å, to the same structure as another site, so the two count once in relaxed HSE06."]}], "lowest_way_across_in_r²SCAN": {"steps": 15, "sites": "O 179 (Ga3), O 119 (Ga3), O 179 (Ga3), O 119 (Ga3), O 90 (Ga4), O 87 (Ga4), O 113 (Ga3), O 115 (Ga3), O 74 (Ga3), O 179 (Ga3)"}, "limiting_steps": [{"step": "the film rearranges about the defect", "top": "a saddle", "sites": ["Ga3"], "O_moves_Å": 0.99, "film's_change": {"furthest_move": "O by 0.99 Å", "move_over_0.5_Å": "1 O", "bonds_broken": "1 Ga–O", "bonds_made": "2 Ga–O"}, "moving_O's_metals": "Ga at 1.83 Å (5 O), Ga at 1.99 Å (5 O)", "atoms_within_3.5_Å_of_the_moving_O_xyz": "O 0.00 0.00 0.00; Ga 0.04 1.69 0.70; Ga 1.96 -0.34 -0.11; O 1.90 1.54 -0.56; Ga 0.20 -0.63 -2.49; Ga 0.38 -0.97 2.49; O 0.49 0.94 2.53; O 1.69 -1.78 -1.32; O 2.00 -1.14 1.60; O -0.93 -2.09 -1.75; O -1.05 -2.14 2.35; O -1.43 2.87 1.03; O -3.42 -0.55 -0.25; Ga 0.44 -3.24 -1.25", "imaginary_wavenumber_cm⁻¹": 101, "over_the_lowest_site_eV": {"r²SCAN": 1.5, "HSE06": 1.55, "DD-PBE0": 1.59, "HISS": 1.73, "HSE06, relaxed": 1.57}, "prefactor_from_r²SCAN's_lowest_site_THz": {"100 °C": 0.98, "200 °C": 0.88, "300 °C": 0.83, "400 °C": 0.8}, "share_of_the_network's_resistance_in_r²SCAN": {"100 °C": "23%", "400 °C": "7%"}, "sets_the_barrier_in": ["r²SCAN", "HSE06", "DD-PBE0", "HISS", "HSE06, relaxed"]}, {"step": "the film rearranges about the defect", "top": "a saddle", "sites": ["Ga3"], "O_moves_Å": 1.01, "film's_change": {"furthest_move": "O by 1.01 Å", "move_over_0.5_Å": "1 O and 1 Ga", "bonds_broken": "1 Ga–O", "bonds_made": "1 Ga–O"}, "moving_O's_metals": "Ga at 1.83 Å (4 O), Ga at 1.94 Å (5 O)", "atoms_within_3.5_Å_of_the_moving_O_xyz": "O 0.00 0.00 0.00; Ga -0.16 -1.66 -0.76; Ga 0.29 1.91 0.08; Ga 2.35 -0.16 -0.25; O 1.70 -1.74 -1.15; O 2.17 1.53 0.48; O 0.68 2.25 -1.88; O -0.02 2.42 1.91; Ga -2.58 -0.01 1.71; O -1.29 2.89 -0.43; O -0.45 -3.20 0.24; O -0.89 -2.00 -2.43; Ga -1.24 2.17 -2.22; O 0.64 -2.25 2.58", "imaginary_wavenumber_cm⁻¹": 136, "over_the_lowest_site_eV": {"r²SCAN": 1.6, "HSE06": 1.77, "DD-PBE0": 1.89, "HISS": 2.03, "HSE06, relaxed": 1.78}, "prefactor_from_r²SCAN's_lowest_site_THz": {"100 °C": 24.0, "200 °C": 17.0, "300 °C": 14.0, "400 °C": 12.0}, "share_of_the_network's_resistance_in_r²SCAN": {"100 °C": "23%", "400 °C": "19%"}}, {"step": "the film rearranges about the defect", "top": "a saddle", "sites": ["Ga3", "Ga3"], "O_moves_Å": 1.13, "film's_change": {"furthest_move": "O by 1.13 Å", "move_over_0.5_Å": "2 O", "bonds_broken": "2 Ga–O", "bonds_made": "2 Ga–O"}, "moving_O's_metals": "Ga at 1.87 Å (4 O), Ga at 1.90 Å (4 O), Ga at 2.15 Å (5 O)", "atoms_within_3.5_Å_of_the_moving_O_xyz": "O 0.00 0.00 0.00; Ga -0.03 -1.16 1.47; Ga -0.35 -0.38 -1.83; Ga -1.09 1.85 0.13; Ga 2.32 -0.59 -0.88; O -2.37 0.86 -1.12; O 1.23 -1.48 -2.09; O -1.71 -1.63 -1.66; O 0.27 -0.07 2.89; O 2.36 1.22 -1.33; O 0.20 0.88 -2.99; O -0.10 2.81 1.45; O -1.39 -2.45 1.67; Ga -3.11 -0.73 -0.78; O -0.82 2.95 -1.33; O 1.11 -2.70 1.66; O -2.35 1.96 1.56", "imaginary_wavenumber_cm⁻¹": 83, "over_the_lowest_site_eV": {"r²SCAN": 1.6, "HSE06": 1.75, "DD-PBE0": 1.85, "HISS": 1.98, "HSE06, relaxed": 1.76}, "prefactor_from_r²SCAN's_lowest_site_THz": {"100 °C": 33.0, "200 °C": 24.0, "300 °C": 20.0, "400 °C": 18.0}, "share_of_the_network's_resistance_in_r²SCAN": {"100 °C": "16%", "400 °C": "12%"}}], "long-range_barrier_eV": {"r²SCAN": 1.5, "HSE06": 1.55, "DD-PBE0": 1.59, "HISS": 1.73, "HSE06, relaxed": 1.57}, "its_range_across_methods": {"eV": 0.23, "percent_of_their_mean": 14}, "that_barrier_plus_the_lowest_site's_formation_energy_eV": {"r²SCAN": 4.79, "HSE06": 5.06, "DD-PBE0": 6.18, "HISS": 6.14, "HSE06, relaxed": 5.12}, "plainly_relaxed_vacancies_over_the_lowest_site_in_r²SCAN_eV": {"least": 0.16, "median": 1.62}, "level_(+2/0)_between_the_lowest_forms,_from_the_conduction_edge_eV": {"r²SCAN": -0.1, "HSE06": -0.29, "DD-PBE0": -0.77, "HISS": -0.54, "HSE06, relaxed": -0.32}, "diffusivity": {"100 °C": {"log10_of_D_in_cm²/s": {"r²SCAN": -22.6, "HSE06": -23.4, "DD-PBE0": -23.8, "HISS": -25.7, "HSE06, relaxed": -23.5}, "range_in_decades": 3.1, "log10_of_D_at_the_edge": {"r²SCAN": -25.1, "HSE06": -31.3, "DD-PBE0": -44.5, "HISS": -40.3, "HSE06, relaxed": -32.2}}, "200 °C": {"log10_of_D_in_cm²/s": {"r²SCAN": -18.3, "HSE06": -18.9, "DD-PBE0": -19.2, "HISS": -20.7, "HSE06, relaxed": -19.0}, "range_in_decades": 2.5, "log10_of_D_at_the_edge": {"r²SCAN": -20.1, "HSE06": -25.1, "DD-PBE0": -35.5, "HISS": -32.3, "HSE06, relaxed": -25.8}}, "300 °C": {"log10_of_D_in_cm²/s": {"r²SCAN": -15.5, "HSE06": -16.0, "DD-PBE0": -16.2, "HISS": -17.4, "HSE06, relaxed": -16.0}, "range_in_decades": 2.0}, "400 °C": {"log10_of_D_in_cm²/s": {"r²SCAN": -13.5, "HSE06": -13.9, "DD-PBE0": -14.0, "HISS": -15.1, "HSE06, relaxed": -13.9}, "range_in_decades": 1.6, "log10_of_D_at_the_edge": {"r²SCAN": -14.5, "HSE06": -18.1, "DD-PBE0": -25.4, "HISS": -23.2, "HSE06, relaxed": -18.6}}}, "Arrhenius_fit_of_D": {"activation_energy_eV": {"r²SCAN": 1.51, "HSE06": 1.57, "DD-PBE0": 1.62, "HISS": 1.76, "HSE06, relaxed": 1.6}, "log10_of_D0_in_cm²/s": {"r²SCAN": -2.2, "HSE06": -2.2, "DD-PBE0": -1.9, "HISS": -2.0, "HSE06, relaxed": -2.0}}, "notes": ["The defect was undone at 51 minima of charge +2, and the film gained under 0.05 eV at each.", "At 1 of these sites and saddles the modes failed, or didn't suit a minimum or a saddle, so the others' stand in."], "run_times": ["rough r²SCAN relaxations of a search, in our DFT code, 210 runs (180 atoms): 41 to 1,334 s each on 4 vCPUs (AMD EPYC, Intel Xeon).", "rough r²SCAN searches for saddles, from guesses or nudged elastic bands, with their descents, in our DFT code, 412 runs (179 atoms): 117 to 5,245 s each on 4 vCPUs (AMD EPYC, Intel Xeon).", "rough r²SCAN nudged elastic bands with twice the images, and their saddles and descents, in our DFT code, 4 runs (179 atoms): 488 to 865 s each on 8 vCPUs (AMD EPYC).", "r²SCAN relaxation and single point, in our DFT code, 7 runs (179 atoms): 165 to 252 s each on 8 vCPUs (AMD EPYC, Intel Xeon).", "single points in HSE06, DD-PBE0, HISS, with the search for lower states, in our DFT code, 18 runs (179 atoms): 38 to 65 s each on one H100.", "HSE06 relaxation and single point, in our DFT code, 7 runs (179 atoms): 20 to 31 s each on one H100.", "the whole cell's rough r²SCAN force constants, by finite differences, in our DFT code, 18 runs (179 atoms): 120 to 198 s each on one H100.", "r²SCAN saddle search and single point, in our DFT code, 11 runs (179 atoms): 200 to 302 s each on 8 vCPUs (AMD EPYC, Intel Xeon).", "HSE06 saddle search and single point, in our DFT code, 11 runs (179 atoms): 25 to 42 s each on one H100.", "the molecule O₂ in each method, in our DFT code (2 atoms): 46 s on one H200."]}